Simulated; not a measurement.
{"subject": "Segregation of Ni to the Σ5 (001) twist boundary of Cu (fcc)", "series": ["Guests at the Σ5 (001) twist boundary of Cu (fcc), in which the guest changes", "Ni at the grain boundaries of Cu (fcc), in which the boundary changes", "Ni at the Σ5 (001) twist boundary of fcc metals, in which the host changes"], "method": "Plane-wave PAW r²SCAN, at a cutoff of 480 eV, with no spin–orbit coupling, zero-point energy or entropy. The periodic cell has 150 sites and one guest for every 0.64 nm² of the boundary, 8.0 Å from its images. Its size is fixed, and its second boundary, whose atoms are held, is 14.6 Å away. The learned potential PET-MAD proposed forms at the boundary from 35 starts. r²SCAN relaxed 14 of those forms, mostly the likeliest to be lowest. The perfect crystal, in a cell of 108 sites, was searched likewise. The starts had the guest both on sites and in holes, and an atom that it replaces goes to the perfect crystal. The boundary has more symmetry than the whole cell, so some of the forms that were relaxed may be near copies. Only the lowest of any that match is listed. A guest beside a vacancy wasn't tried, and a large one may lie lower there. Relaxations ran to 0.015 eV/Å, looser than the program's default, on 6 k-points with a Gaussian smearing of 0.25 eV. Each energy is a single point on 33 k-points, at a smearing of 0.15 eV, with a search for lower electronic states, extrapolated to no smearing. In those the program solves a few k-points and interpolates to the rest, which isn't its default, and the search's trials take a coarser mesh. The other cells' meshes are about as dense. The other methods are such single points on r²SCAN's lowest structures, scaled to their own volume of Cu: PBEsol (360 eV, lengths × 0.9964) and RPBE (360 eV, lengths × 1.0269). Neighbours are an element's atoms up to 1.25 times as far as its nearest. A segregation energy is a form's energy less that of the guest's lowest form in the perfect crystal, so a negative one means that the boundary binds it. Whether the guest would dissolve or precipitate isn't tested.", "known_errors": "In our tests on 14 cases in metals, twice the area moved the lowest segregation energy by 0.04 eV on average (6% of the mean size, and at most 0.20 eV), and the change in the work of separation by 0.05 eV on average (5% of the mean size, and at most 0.39 eV). Harder searches on other potentials found a form over 0.05 eV lower, in the bulk or at the boundary, in none of 40 random cases, and on the faces in 1 of 40.", "lab_check": "This sort missed its lab check, of segregation energies in metals. Differences between guests' enthalpies in one metal were off by 0.43 eV, or 139% of their measured size. The median of three of our higher-energy boundaries stood for a polycrystal. Ours is the lowest site's energy at 0 K, while a measurement is made hot, and averages over many sites.", "clean_boundary": {"method": "r²SCAN", "crystal": "fcc", "sigma": 5, "disorientation_deg": 36.87, "energy_J_m2": 0.824, "excess_volume_A": 0.3, "work_of_separation_J_m2": 2.66, "roomiest_hole_radius_A": 1.87, "roomiest_hole_radius_in_the_bulk_A": 1.79, "repeat_in_coincidence_cells": 1, "found_by": "A search of 11,328 trials on interatomic potentials, ranked by the learned PET-MAD, varied the grains' slide, the boundary's number of atoms and its repeat, at the crystal's composition. r²SCAN relaxed the lowest candidates, and this is the lowest of those that ended soundly, or the simplest that ties with it. Another form lies within 3% of its energy."}, "in_the_perfect_crystal": [{"form": "in place of Cu", "r²SCAN": {"site_without_the_guest": {"neighbours": "12 Cu at a mean 2.53 Å", "Voronoi_volume_A3": 11.4}, "guest_to_neighbours_A": {"Cu": [2.51, 2.51, 2.52, 2.52, 2.52, 2.52, 2.52, 2.52, 2.52, 2.52, 2.52, 2.52]}, "guest_Voronoi_volume_A3": 11.3, "largest_move_of_the_host_A": 0.01, "guest_Bader_charge_e": -0.08}}], "at_the_boundary": [{"form": "in place of Cu, 2.8 Å from the plane", "r²SCAN": {"site_without_the_guest": {"neighbours": "12 Cu at a mean 2.53 Å", "Voronoi_volume_A3": 11.5}, "guest_to_neighbours_A": {"Cu": [2.46, 2.48, 2.48, 2.51, 2.52, 2.52, 2.52, 2.53, 2.53, 2.54, 2.55, 2.62]}, "guest_Voronoi_volume_A3": 11.3, "largest_move_of_the_host_A": 0.02, "guest_Bader_charge_e": -0.08, "segregation_energy_eV": 0.01}}, {"form": "in place of Cu, 2.9 Å from the plane (the tightest site)", "r²SCAN": {"site_without_the_guest": {"neighbours": "12 Cu at a mean 2.52 Å", "Voronoi_volume_A3": 11.3}, "guest_to_neighbours_A": {"Cu": [2.49, 2.49, 2.49, 2.49, 2.49, 2.49, 2.5, 2.5, 2.53, 2.53, 2.53, 2.53]}, "guest_Voronoi_volume_A3": 11.1, "largest_move_of_the_host_A": 0.02, "guest_Bader_charge_e": -0.09, "segregation_energy_eV": 0.02}}, {"form": "in place of Cu, 0.9 Å from the plane (the roomiest site)", "r²SCAN": {"site_without_the_guest": {"neighbours": "12 Cu at a mean 2.62 Å", "Voronoi_volume_A3": 13.0}, "guest_to_neighbours_A": {"Cu": [2.59, 2.59, 2.59, 2.59, 2.59, 2.6, 2.6, 2.61, 2.61, 2.61, 2.61, 2.61]}, "guest_Voronoi_volume_A3": 12.7, "largest_move_of_the_host_A": 0.03, "guest_Bader_charge_e": -0.04, "segregation_energy_eV": 0.18}}], "lowest_form": {"segregation_energy_eV": {"r²SCAN": 0.01, "PBEsol": 0.02, "RPBE": 0.01}, "agreement": "In r²SCAN, PBEsol and RPBE the value is within 0.05 eV of zero."}, "cohesion": {"method": "The cell is parted at the weakest cut that was found for the clean boundary (others may be as weak) by 13 Å of vacuum, with a dipole correction, and relaxed. The change in the work of separation is the guest's energy on the faces less that in its lowest form at the boundary (Rice and Wang's measure), so a positive one strengthens it and a negative one embrittles it. This is ideal brittle parting, with no plasticity, and it matters only as far as the guest gathers there. r²SCAN relaxed 3 of the potential's forms on the faces.", "lab_check": "This sort passed its lab check, of the sign of a guest's effect on cohesion in metals. Most of those measurements are loose, and the size of the change is unchecked.", "with_the_guest_in_its_lowest_form_on_or_just_under_either_face": {"form": "in place of Cu, 1.7 Å beneath the outermost plane of a face", "r²SCAN": {"site_without_the_guest": {"neighbours": "12 Cu at a mean 2.52 Å", "Voronoi_volume_A3": 11.3}, "guest_to_neighbours_A": {"Cu": [2.47, 2.47, 2.47, 2.47, 2.52, 2.52, 2.52, 2.52, 2.53, 2.53, 2.53, 2.53]}, "guest_Voronoi_volume_A3": 11.1, "largest_move_of_the_host_A": 0.04, "guest_Bader_charge_e": -0.06, "change_in_work_function_eV": 0.01, "segregation_energy_eV": -0.02}, "change_in_work_of_separation_eV_per_guest": {"r²SCAN": -0.03, "PBEsol": -0.03, "RPBE": -0.03}, "at_this_coverage": {"r²SCAN": {"J_m2": -0.01, "percent_of_the_clean_work": -0.3}}, "agreement": "In r²SCAN, PBEsol and RPBE the value is within 0.05 eV of zero."}, "with_the_guest_left_where_that_cut_finds_it": "the same form"}, "structure": {"about": "The lowest form at the boundary, relaxed in r²SCAN, in Å, from the guest outwards. The boundary is normal to z.", "cell": [[5.654, 5.654, 0.0], [-5.654, 5.654, 0.0], [-2.822, -0.526, 27.417]], "atoms": "Ni 0.00 0.00 0.00; Cu 1.64 -0.59 1.74; Cu -2.22 -1.10 0.01; Cu -1.12 2.22 0.01; Cu 0.65 1.70 1.73; Cu -1.67 0.56 -1.80; Cu 0.58 1.67 -1.79; Cu -0.53 -1.75 1.73; Cu -0.55 -1.70 -1.79; Cu 1.14 -2.26 -0.06; Cu 1.71 -0.56 -1.79; Cu 2.30 1.11 0.00; Cu -1.66 0.56 1.95; Cu -3.35 1.12 0.01; Cu 1.15 3.39 -0.06; Cu 0.02 -0.01 -3.59; Cu 3.42 -1.12 0.01; Cu -1.13 -3.43 0.01; Cu 0.00 1.07 3.90; Cu -1.17 -1.10 3.90; Cu -0.52 3.88 1.74; Cu -2.83 -2.77 1.74; Cu 0.65 -3.93 1.74; Cu -3.94 -0.56 -1.79; Cu -0.55 3.95 -1.80; Cu -1.11 2.25 -3.59; Cu -2.24 -1.14 -3.59; Cu 1.15 -2.27 -3.58; Cu 2.85 2.82 -1.80; Cu 0.58 -3.97 -1.80; Cu 2.28 1.12 -3.59; Cu 3.98 0.56 -1.81; Cu -2.83 2.89 1.74; Cu 2.85 -2.83 -1.79; Cu -4.01 -0.59 1.74; Cu 1.15 -2.26 3.68; Cu 3.98 0.56 1.96; Cu 2.31 0.07 3.90; Cu -2.17 2.25 3.90; Cu -3.37 1.12 -3.59; Cu 1.15 3.38 -3.58; Cu -1.11 -3.40 -3.59; Cu 3.41 -1.14 -3.59; Cu 1.16 3.40 3.67; Cu -3.34 0.08 3.90; Cu -2.17 -3.40 3.90; Cu 5.65 0.00 0.01; Cu -1.68 0.56 -5.38; Cu 0.59 1.69 -5.38; Cu -0.54 -1.71 -5.38; Cu 1.72 -0.58 -5.39; Cu 0.60 -0.58 5.63; Cu -1.67 0.57 5.69; Cu 0.00 -4.58 3.90; Cu -1.17 4.55 3.90; Cu 1.71 1.73 5.63; Cu -0.52 -2.81 5.63; Cu -0.51 2.85 5.63; Cu -2.83 -1.70 5.63; Cu 2.83 -1.70 5.63; Cu -0.54 3.95 -5.37; Cu -3.94 -0.58 -5.39; Cu 2.85 2.82 -5.37; Cu 0.59 -3.97 -5.38; Cu 2.85 -2.83 -5.37; Cu 3.98 0.56 -5.38; Cu 5.68 -0.01 -3.59; Cu 3.98 0.57 5.69; Cu -3.94 1.73 5.63; Cu 0.02 -0.01 -7.17; Cu 0.03 1.14 7.43; Cu -5.05 -0.58 5.63; Cu -1.11 2.25 -7.16; Cu -2.23 -1.14 -7.17; Cu -1.11 -1.13 7.43; Cu 2.28 1.13 -7.17; Cu 1.15 -2.28 -7.17; Cu 2.28 0.01 7.43; Cu 1.16 -2.25 7.44; Cu -3.37 1.13 -7.17; Cu -1.11 -3.40 -7.16; Cu 1.15 3.37 -7.17; Cu 3.42 -1.14 -7.17; Cu -2.24 2.28 7.43; Cu -3.37 0.01 7.43; Cu 1.16 3.40 7.44; Cu -2.24 -3.38 7.43; Cu 0.03 -4.51 7.43; Cu -1.11 4.52 7.43; Cu 1.72 -0.58 -8.91; Cu 5.67 -0.01 -7.17; Cu -1.66 0.58 -8.98; Cu 0.56 1.70 -8.98; Cu -0.55 -1.73 -8.98; Cu 0.59 -0.55 9.22; Cu -1.67 0.57 9.21; Cu 1.72 1.71 9.23; Cu -0.54 -2.82 9.22; Cu -0.54 2.84 9.22; Cu -3.93 -0.58 -8.91; Cu -2.80 -1.69 9.22; Cu 2.85 -1.69 9.22; Cu -0.55 3.92 -8.98; Cu 0.56 -3.96 -8.98; Cu 2.88 2.81 -8.98; Cu 3.99 0.58 -8.98; Cu 2.88 -2.85 -8.98; Cu -3.93 1.71 9.23; Cu -5.06 -0.55 9.22; Cu -1.67 -5.08 9.21; Cu 0.05 -0.08 -10.71; Cu 2.22 1.10 -10.72; Cu -2.26 -1.07 -10.72; Cu 1.22 -2.25 -10.72; Cu 0.02 1.14 11.01; Cu -1.11 -1.12 11.00; Cu -1.11 2.25 -10.94; Cu 2.29 0.00 11.01; Cu 1.16 -2.24 11.01; Cu 3.40 -1.07 -10.72; Cu -3.44 1.10 -10.72; Cu 1.22 3.40 -10.72; Cu -2.23 2.27 11.01; Cu -3.37 0.00 11.01; Cu -2.23 -3.38 11.01; Cu 0.02 -4.51 11.01; Cu -1.11 4.53 11.00; Cu 4.55 2.25 -10.94; Cu -4.50 -2.24 11.01; Cu 5.70 -0.08 -10.71; Cu 1.72 -0.59 -12.65; Cu 0.57 -0.56 12.81; Cu -0.61 0.56 -12.87; Cu -1.66 0.55 12.81; Cu 1.72 1.71 12.75; Cu -1.61 -1.75 -12.87; Cu -0.55 -2.79 12.81; Cu -0.55 2.86 12.81; Cu 0.57 2.73 -12.87; Cu 0.57 -2.93 -12.87; Cu -2.78 -1.68 12.81; Cu 2.88 -1.68 12.81; Cu -2.78 1.74 -12.88; Cu 2.87 1.74 -12.88; Cu -3.93 1.71 12.75; Cu 4.05 -1.75 -12.87; Cu 1.72 5.06 -12.65; Cu -5.09 -0.56 12.81; Cu 5.04 0.56 -12.87; Cu -1.66 -5.10 12.81"}, "run_times": ["relaxations with the learned potential PET-MAD, which propose the guest's sites, 3 runs (108 to 150 atoms): 90 to 179 s each on 16 vCPUs (AMD EPYC, Intel Xeon).", "r²SCAN relaxation, 4 runs (108 to 109 atoms): 104 to 298 s each on 8 vCPUs (AMD EPYC).", "r²SCAN single point, with a search for lower electronic states, in the DFT code, 3 runs (108 to 150 atoms): 27 to 83 s each on one H200.", "PBEsol stresses of the perfect crystal, for its lattice, in the DFT code (1 atoms): 4 s on 16 vCPUs (AMD EPYC).", "PBEsol single point, with a search for lower electronic states, in the DFT code, 2 runs (108 atoms): 322 to 393 s each on 8 vCPUs (AMD EPYC).", "RPBE stresses of the perfect crystal, for its lattice, in the DFT code (1 atoms): 5 s on 16 vCPUs (AMD EPYC).", "RPBE single point, with a search for lower electronic states, in the DFT code, 2 runs (108 atoms): 355 to 446 s each on 8 vCPUs (AMD EPYC).", "r²SCAN relaxation, 8 runs (150 atoms): 192 to 988 s each on 16 vCPUs (AMD EPYC, Intel Xeon).", "r²SCAN relaxation, 12 runs (150 to 151 atoms): 12 to 28 s each on one H100.", "r²SCAN single point, with a search for lower electronic states, in the DFT code (150 atoms): 1,437 s on 16 vCPUs (AMD EPYC).", "r²SCAN single point, with a search for lower electronic states, in the DFT code, 8 runs (150 atoms): 45 to 59 s each on one H100.", "PBEsol single point, with a search for lower electronic states, in the DFT code, 2 runs (150 atoms): 30 to 35 s each on one H100.", "PBEsol single point, with a search for lower electronic states, in the DFT code, 2 runs (150 atoms): 24 to 32 s each on one H200.", "RPBE single point, with a search for lower electronic states, in the DFT code, 2 runs (150 atoms): 32 to 39 s each on one H100.", "RPBE single point, with a search for lower electronic states, in the DFT code, 2 runs (150 atoms): 28 to 37 s each on one H200.", "r²SCAN relaxation (150 atoms): 18 s on one H200."]}